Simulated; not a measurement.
{"formula": "La8Si5As", "space_group": "I-4", "property": "orbital make-up of the electronic states", "method": {"name": "r²SCAN, with Löwdin's projections of the states", "program": "our DFT code", "known_error": "In our tests on 61 crystals, our DFT code and VASP agreed within 0.05 eV on a centre and 1 point on a share nine times in ten, but another choice of orbitals often changes a share by 10 to 60% of itself, and typically moves a centre by 0.1 eV, or by 0.3 for an early metal's d and 0.7 for a metal's p."}, "notes": ["Our DFT code projects the states on free atoms' orbitals, made orthogonal by Löwdin's method, and our own script averages over energy, so counts and shares are approximate.", "A shell's centre is the mean energy of the middle 80% of its filled states, over all its element's atoms, and its marks are the means around their 10% and 90% points. Its count includes its share of the bonds, so a formally empty shell has one too.", "Energies are from the Fermi level, and states are counted down to −12 eV, or −17 for La 5d, Si 3p, As 4s and As 4p. A shell may have gaps between its marks, so its centre is a mean and needn't be a level. Weight in a distant band can pull a mark far out, and the centre too.", "Densities of states are of both spins, and are converged to about 5%, except beside narrow peaks and in dips. Those at the Fermi level are averaged over about 0.1 eV, so beside a steep edge they take in its tail.", "The rest of the states lies in shells that aren't named, such as most elements' outer s, or in no orbital, as between the atoms. Most metals' empty p shells aren't projected on, so their neighbours' counts and shares take in part of that weight.", "The d shell of La is wide enough to take in part of the neighbours' states, so its weight in the filled states and at the Fermi level can be too high.", "The f shell of La is empty in the free atom, so its count is mixed in from other states, and its weight in the filled states and at the Fermi level depends much on the projection."], "structure": {"cell": {"a": 9.327, "c": 9.324}, "sites": [["La", "8g", 0.0663, 0.3161, 0.94], ["La", "8g", 0.0683, 0.1828, 0.3087], ["Si", "2a", 0, 0, 0], ["Si", "8g", 0.1253, 0.2489, 0.625], ["As", "2c", 0, 0.5, 0.25]], "relaxed_in": "r²SCAN", "starting_structure": "a guess, made by putting other elements into another crystal's structure, and relaxing or resizing it with learned potentials"}, "values": {"filled_shells": {"La 5d": {"electrons_per_atom": 2.0, "centre_eV": -2.09, "lower_mark_eV": null, "upper_mark_eV": -0.7}, "La 4f": {"electrons_per_atom": 0.1, "centre_eV": -1.41, "lower_mark_eV": -4.0, "upper_mark_eV": -0.6}, "Si 3p": {"electrons_per_atom": 3.0, "centre_eV": -1.57, "lower_mark_eV": -2.6, "upper_mark_eV": -0.8}, "As 4s": {"electrons_per_atom": 1.5, "centre_eV": -10.57, "lower_mark_eV": -10.6, "upper_mark_eV": -10.4}, "As 4p": {"electrons_per_atom": 3.8, "centre_eV": -2.7, "lower_mark_eV": -3.2, "upper_mark_eV": -1.5}}, "states_at_the_fermi_level_per_eV_per_atom": 0.81, "mean_states_per_eV_per_atom_in_ranges_from_the_fermi_level": {"−1.5 to 0 eV": 0.71, "−0.3 to 0 eV": 0.24, "0 to 0.3 eV": 1.02, "0 to 1.5 eV": 0.99}, "shares_at_the_fermi_level_percent": {"La 5d": 83, "La 4f": 6, "Si 3p": 5, "As 4p": 1, "the rest": 5}, "states_at_the_fermi_level_per_eV_per_atom_of_its_element": {"La 5d": 1.18, "La 4f": 0.083, "Si 3p": 0.12, "As 4s": 0.01, "As 4p": 0.071}}, "ground_state": {"method": "r²SCAN", "program": "our DFT code", "energy_above_hull_meV_per_atom": 2, "magnetic_order": "none"}, "notes_on_the_results": {"notes": ["Part of La 5d lies far down, among the s bands, which pull its lower mark down to −6.1 eV, so that isn't given as a value.", "Within 1.5 eV of the Fermi level the density of states, per eV and atom and averaged over about 0.1 eV, is highest (1.63) at +1.35 eV. Within 1.5 eV of the Fermi level it is lowest (0.017) at −0.35 eV."]}, "run_times": {"this_property": ["Our DFT code, r²SCAN single point with density of states (14 atoms, 6×6×6 k-mesh, 10×10×10 k-mesh for the density of states): 94 s on 16 vCPUs (AMD EPYC)."]}}